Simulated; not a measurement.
{"film": "amorphous In–Zn oxide (In:Zn = 1:1)", "defect": "one Cl in place of an O", "method": "Plane-wave PAW DFT in our DFT code, at the one k-point (¼, ¼, ¼) and at the film's own fixed lattice. r²SCAN found the structures, with the middle of a smooth cutoff at 330 eV in the searches and then at 540 eV. HSE06, DD-PBE0 and HISS are single points at those structures, at 510 eV. DD-PBE0 has 1/ε∞ = 0.248 of exact exchange, by the film's calculated ε∞, and HISS is a double range-separated hybrid. An even number of electrons was relaxed without spin, and then tested for a lower magnetic state in r²SCAN, but not in the hybrids. \"HSE06, relaxed\" is no single point, but has each structure converged again in HSE06. At each charge DFT relaxed starting structures about the site. Where a first round of those gave a form of the wanted sort, with an even number of electrons, a learned potential proposed more. The lowest form of that sort was taken, which needn't be the lowest in the cell. Where hops were searched, it then settled, step by step, into any lower minimum that it reaches with its charge kept, either over less than 0.2 eV or, if that minimum is no hop away, by a way no higher than its lowest hop. The film wasn't annealed about it. At +1 it's the ion Cl⁻ at the chosen O's site, or within 2.5 Å of it. At −1, r²SCAN searched for a form that traps two further electrons on metals, of which one lies within 4.2 Å of that site or of the ion. Where there is none, or the level (+1/−1) lies over the conduction edge, it's a shallow donor as far as this search shows, and any such trap is at most metastable. Its starts had the ion at or beside its site, so that form and level are for an ion that has had no time to diffuse away. Parting into a neutral vacancy and a distant ion is often lower, and is estimated apart, where both were calculated. That adds the vacancy's formation energy to that of the added ion that is its cell's lowest in r²SCAN, with no interaction or barrier. Charge 0 wasn't searched, since all three traps of one electron that we tested gave it to the band in a larger cell. A hop moves the defect by over 1.5 Å, or changes which anions are bonded to each other. It keeps its charge all the way, and in r²SCAN has a barrier back of at least 0.15 eV. Ways on which the charge leaves for a band weren't aimed at, and don't count. A move of under 2.5 Å counts only if the ion both loses a metal and gains one. Changing places with an O was hardly searched. A hop may only cross the void that it's in, and leaving that can take several times as much, so the lowest doesn't show how mobile it is. Its hops were aimed at places between the film's atoms. Most leave its own site vacant, though an O may move in. Those by way of a second vacancy, which may be far lower, weren't searched. A hop's barrier is r²SCAN's highest saddle over the start, with no zero-point energy or correction for images. Where it has several, those within 0.1 eV of that one were tested too, and some lower ones, as where its prefactor is large. Its rate adds the waiting time over any of them that lengthens the wait by a quarter or more in some method. An untested one may still be the slowest. A rate is along that one way, and counts no time in any minimum but the start. A hop's end may fall further. A single hop may be undone, so these aren't the activation energies of diffusion. Rates are from harmonic transition-state theory with quantum modes and no thermal expansion, times Skodje and Truhlar's tunnelling factor for a parabolic barrier. A prefactor is one saddle's rate divided by exp(−barrier/kT), so it includes the zero-point energy, which the barrier leaves out. Every method's rate has r²SCAN's prefactor, in which any other mode within 15 cm⁻¹ of zero counts as 15. A hop is a site's lowest of its sort in r²SCAN, even where the defect would sooner ionise. A site has no value where none of that sort was converged, and may have none where its search suggests a lower one, so those that have one needn't be typical. Nor has it one in a method in which the hop is shallow, with a filled level at its start or a counted saddle over the conduction edge or within 0.3 eV of it. Of a site's hops that end with the same sort of bonds among anions, only the lowest counts, and none does where a lower way was left unjoined. Two sites that lead to one form and hop count once. Each quantity is over the sites that have it in all the methods shown, if there are at least four, and a method that lacks over a fifth of its sites isn't shown. Any groups are by the metals about the defect's anion at the start.", "film's_making": "The film is modelled by 7 cubic, periodic and stoichiometric cells of 162 atoms, with no surface and no hydrogen of their own. A learned potential cooled each from a melt, at 10 K/ps from 1,900 to 700 K, at no pressure. 5 more of this film's cells were dropped for beginning to crystallise. r²SCAN relaxed the cells to zero pressure, though a cube keeps a shear stress of about 1 GPa, and aged them: it put a vacancy (neutral, and +2) or a proton at each O, or a hydride beside each metal atom, relaxed, undid that and relaxed again, and kept any form that was over 0.04 eV lower with no O–O or metal–metal bond. A wider search can still find lower ones. A sputtered or ALD film isn't made so, and its structure may differ.", "known_errors": {"hops": "At 14 sites of seven such defects in two compositions, r²SCAN's search was repeated with about twice the starts and paths. Two, of F and Cl in an O's place, found lower starts and hadn't ended. Of the others' 14 lowest barriers, eight stayed within 0.05 eV, and six fell, by 3 to 23%, so a lower hop is often missed. Converged again in cells four times as large, in r²SCAN at the lower cutoff, 13 barriers moved by 0.06 eV (root mean square; 4% of their mean), and one of them by about 20%. Another, which moves 26 atoms, didn't converge there. At the same structures, 94 r²SCAN barriers, none of them O₂'s, differed in VASP by 0.05 eV (root mean square; 4% of their mean), and the oxide ion's by 9%. Against the RPA at the same structures, 131 barriers of F, Cl, N₂ and the oxide ion differed by 8% in r²SCAN, 4% in HSE06, 5% in DD-PBE0 and 14% in HISS (root mean squares, over their mean of 1.3 eV). These defects' prefactors weren't tested, and nor was the harmonic approximation."}, "lab_check": {"hops": "We know of no measured barrier or rate that is surely this defect's, so these values are unchecked."}, "density_g/cm³": 6.32, "sites": "7 in 7 cells, each an O that was chosen at random, apart from its cell's others", "of_which_are_in_a_lower_form_of_their_cell,_to_which_the_defect_led,_and_needn't_be_typical": 1, "sites_at_which_a_hop_was_found,_by_charge": {"+1": 7}, "the barrier of the lowest hop found at charge +1 (Cl moves to another place), in eV": {"sites": 6, "mean": {"r²SCAN": 2.07, "HSE06": 2.09, "DD-PBE0": 2.1, "HISS": 2.21, "HSE06, relaxed": 2.1}, "standard_deviation": {"r²SCAN": 0.46, "HSE06": 0.51, "DD-PBE0": 0.51, "HISS": 0.64, "HSE06, relaxed": 0.51}, "least": {"r²SCAN": 1.48, "HSE06": 1.42, "DD-PBE0": 1.42, "HISS": 1.27, "HSE06, relaxed": 1.42}, "most": {"r²SCAN": 2.54, "HSE06": 2.53, "DD-PBE0": 2.53, "HISS": 2.89, "HSE06, relaxed": 2.55}}, "log10 of the rate per second of the lowest hop found at charge +1 (Cl moves to another place), at 100 °C": {"sites": 6, "mean": {"r²SCAN": -14.8, "HSE06": -15.1, "DD-PBE0": -15.2, "HISS": -16.7, "HSE06, relaxed": -15.2}, "standard_deviation": {"r²SCAN": 5.8, "HSE06": 6.3, "DD-PBE0": 6.4, "HISS": 8.0, "HSE06, relaxed": 6.4}}, "log10 of the rate per second of the lowest hop found at charge +1 (Cl moves to another place), at 250 °C": {"sites": 6, "mean": {"r²SCAN": -6.8, "HSE06": -7.0, "DD-PBE0": -7.1, "HISS": -8.1, "HSE06, relaxed": -7.1}, "standard_deviation": {"r²SCAN": 4.1, "HSE06": 4.5, "DD-PBE0": 4.5, "HISS": 5.6, "HSE06, relaxed": 4.5}}, "log10 of the rate per second of the lowest hop found at charge +1 (Cl moves to another place), at 400 °C": {"sites": 6, "mean": {"r²SCAN": -2.3, "HSE06": -2.5, "DD-PBE0": -2.6, "HISS": -3.4, "HSE06, relaxed": -2.6}, "standard_deviation": {"r²SCAN": 3.2, "HSE06": 3.4, "DD-PBE0": 3.4, "HISS": 4.3, "HSE06, relaxed": 3.5}}}